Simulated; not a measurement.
{"material": "C2/c Ta₂O₅(100) on F-43m SiC(110)", "family": "junctions of semiconductors and insulators", "design": {"substrate": "SiC", "film": "Ta2O5", "fit": 1}, "method": "One abrupt interface between two stoichiometric slabs in vacuum, at 0 K, with the film strained to the substrate. Indices are on the axes of each space group's standard setting. Each crystal was relaxed beforehand in r²SCAN+rVV10 in VASP. The learned potential PET-MAD ranked its faces and endings, and with D3 chose the arrangement, and but for magnetic metals and some other magnets set the film's thinning and inner displacements and each slab's far face, which DFT holds as they are. r²SCAN+rVV10 in our DFT code (PAW, 480 eV, dipole correction) relaxed up to 6 Å on each side of the interface, and the same atoms of each slab alone, for up to three pairs of endings. The values are those of the pair with the highest work of separation less the cost of its two cuts, which is the potential's less what the bare slabs gain in DFT. Band edges are those of the unstrained bulk crystals in HSE06, plus any spin–orbit shift from r²SCAN in VASP, lined up by the atoms' potentials in each slab's middle, and followed to the interface along any field there.", "check_against_measurements": {"summary": "The valence offsets were compared with published measurements on 103 pairs, whatever face was measured, and the conduction offsets on 40, many of them derived from measured gaps. They were 0.91 and 0.93 eV off (root mean square). Half of the valence offsets were within 0.38 eV, but 19 missed by over 1 eV, and the worst by 3.9 eV. Sorted afterwards, those with a face that is said to be made neutral by a partly filled plane, or with a warning of a field, did no better than predicting no change, and those with a gap of over 6 eV were about 1.2 eV off. The work and the dipole are unchecked. About a fifth of the library was added after this comparison: most of its magnets, ordered alloys and semimetals, every crystal of over 24 atoms, and those with Pr, Nd or a noble gas.", "properties": {"valence offset": {"bar": "missed, with a mean error in a change of 0.92 eV, against a bar of 0.35 and 1.76 for predicting no change", "least_change_taken_as_resolved": "0.95 eV"}, "conduction offset": {"bar": "missed, with a mean error in a change of 0.70 eV, against a bar of 0.35 and 1.42 for predicting no change", "least_change_taken_as_resolved": "0.95 eV"}}}, "known_limit": "Our DFT code often warns that a k-mesh, which is shifted off Γ, lacks the crystal's symmetry. For 107 bulk crystals with that warning, the HSE06 gaps were within 0.1 eV of VASP's. Its effect on the slabs is untested.", "warnings": ["This is the B form of Ta₂O₅, which is made under pressure, and not the form of usual films.", "Nothing tests how far the two crystals would react in time, or whether this interface could be grown. Other faces, endings or oxygen contents can give very different values."], "caution": "Some of these results are doubtful; see the notes after them.", "substrate": {"formula": "SiC", "space_group": "F-43m", "lattice_lengths_A": [4.35, 4.35, 4.35], "face": "(110)", "cells_in_the_ending": 1, "outer_planes_before_relaxing": "SiC, SiC at 1.5 Å", "on_the_relaxed_bare_face": "each element's outermost atom lies at a depth of 0.0 Å for C and 0.2 Å for Si", "hse06_gap_eV": 2.22, "r2scan_rvv10_gap_without_spin_orbit_coupling_eV": 1.68, "spin_orbit_coupling_included": false, "bare_ionisation_energy_eV": 6.72, "bare_electron_affinity_eV": 4.49}, "film": {"formula": "Ta2O5", "space_group": "C2/c", "lattice_lengths_A": [12.798, 4.838, 5.511], "face": "(100)", "cells_in_the_ending": 1, "outer_planes_before_relaxing": "O₂, Ta₂ at 0.8 Å, O₂ at 1.2 Å, O₂ at 2.5 Å", "on_the_relaxed_bare_face": "each element's outermost atom lies at a depth of 0.0 Å for O and 0.9 Å for Ta", "note": "The lattice lengths are the unstrained crystal's, and the bare levels the strained film's.", "hse06_gap_eV": 4.69, "r2scan_rvv10_gap_without_spin_orbit_coupling_eV": 3.68, "spin_orbit_coupling_included": true, "bare_ionisation_energy_eV": 8.83, "bare_electron_affinity_eV": 4.14}, "fit": "3 cells of Ta₂O₅(100) on 6 of SiC(110), with [001] along [1-1-2], in 80.3 Å² and 270 atoms; the film is strained by +3.8% and −3.3% in the plane and +0.2% along its normal", "values": {"valence_offset_eV": -1.91, "conduction_offset_eV": 0.56, "work_of_separation_J_per_m2": 2.05, "shortest_distance_across_A": 1.68, "interface_dipole_eV": 0.2, "alignment": "straddling (type I), with the lower conduction edge in SiC and the higher valence edge in SiC"}, "standard_errors": {}, "definitions": {"valence_offset_eV": "The film's valence edge less the substrate's.", "conduction_offset_eV": "The film's conduction edge less the substrate's.", "work_of_separation_J_per_m2": "The energy to part the interface into two relaxed slabs, with the film still strained.", "shortest_distance_across_A": "The shortest distance between an atom of the substrate and one of the film.", "interface_dipole_eV": "How far joining raises the film's levels against the substrate's, from where a common vacuum level puts them."}, "search": ["the learned potential PET-MAD, with D3's dispersion, relaxed 32 placings, and has a work of separation of 1.81 J/m² for this one", "SiC ends, before relaxing and in one cell of its face, in SiC, SiC at 1.5 Å", "Ta₂O₅ ends, before relaxing and in one cell of its face, in O₂, Ta₂ at 0.8 Å, O₂ at 1.2 Å, O₂ at 2.5 Å"], "other_endings": [], "bonding": "shortest distance across 1.68 Å (O–Si, the film's atom first); contacts within 1.17 times their covalent radii and 0.7 Å of both atoms' shortest: O–Si 7.5 per nm² at 1.68–1.77 Å, Ta–C 7.5 per nm² at 2.25–2.55 Å", "structure": {"cell_A": [[3.076, 4.35, 0.0], [-12.305, 8.701, 0.0], [0.0, 0.0, 50.4]], "symbols": "Si C Si C Si C Si C Si C Si C Si C Si C Si C Si C Si C Si C Si C Si C Si C Si C Si C Si C Si C Si C Si C Si C Si C Si C Si C Si C Si C Si C Si C Si C Si C Si C Si C Si C Si C Si C Si C Si C Si C Si C Si C Si C Si C Si C Si C Si C Si C Si C Si C Si C Si C Si C Si C Si C Si C Si C Si C Si C Si C Si C Si C Si C Si C Si C Si C Si C Si C Si C Si C Si C Si C Si C O O Ta Ta O O O O O O Ta Ta O O O O Ta Ta O O O O O O Ta Ta O O O O Ta Ta O O O O O O Ta Ta O O O O Ta Ta O O O O O O Ta Ta O O O O Ta Ta O O O O O O Ta Ta O O O O Ta Ta O O O O O O Ta Ta O O O O Ta Ta O O O O O O Ta Ta O O O O Ta Ta O O O O O O Ta Ta O O O O Ta Ta O O O O O O Ta Ta O O", "substrate_atoms": 144, "positions_from_the_learned_potential_A": [[-7.69, 10.65, 7.49], [-9.23, 9.83, 7.25], [-9.23, 8.7, 8.72], [-10.77, 7.64, 8.76], [-7.69, 10.87, 10.33], [-9.23, 9.79, 10.3], [-9.23, 8.7, 11.84], [-10.77, 7.62, 11.85], [-7.69, 10.88, 13.38], [-9.23, 9.79, 13.38], [-9.23, 8.7, 14.92], [-10.77, 7.61, 14.92], [-7.69, 10.88, 16.46], [-9.23, 9.79, 16.46], [-9.23, 8.7, 17.99], [-10.77, 7.61, 17.99], [-7.7, 10.88, 19.54], [-9.23, 9.78, 19.54], [-9.22, 8.7, 21.09], [-7.69, 11.94, 21.09], [-7.67, 10.86, 22.69], [-9.2, 9.77, 22.66], [-9.12, 8.5, 24.04], [-10.75, 7.71, 24.11], [-4.62, 6.3, 7.49], [-6.15, 5.48, 7.25], [-6.15, 4.35, 8.72], [-4.62, 7.64, 8.76], [-4.62, 6.52, 10.33], [-6.15, 5.43, 10.3], [-6.15, 4.35, 11.84], [-4.62, 7.62, 11.85], [-4.61, 6.53, 13.38], [-6.15, 5.44, 13.38], [-6.15, 4.35, 14.92], [-4.61, 7.61, 14.92], [-4.61, 6.53, 16.46], [-6.15, 5.44, 16.46], [-6.15, 4.35, 17.99], [-4.61, 7.61, 17.99], [-4.61, 6.53, 19.52], [-6.15, 5.45, 19.52], [-6.14, 4.35, 21.02], [-4.61, 7.63, 21.04], [-4.59, 6.54, 22.58], [-6.1, 5.44, 22.57], [-3.02, 8.64, 24.01], [-4.47, 7.53, 24.14], [-7.69, 6.3, 7.49], [-6.15, 9.83, 7.25], [-6.15, 8.7, 8.72], [-7.69, 7.64, 8.76], [-7.69, 6.52, 10.33], [-6.15, 9.79, 10.3], [-6.15, 8.7, 11.84], [-7.69, 7.62, 11.85], [-7.69, 6.53, 13.38], [-6.15, 9.79, 13.38], [-6.15, 8.7, 14.92], [-7.69, 7.61, 14.92], [-7.69, 6.53, 16.46], [-6.15, 9.79, 16.46], [-6.15, 8.7, 17.99], [-7.69, 7.61, 17.99], [-7.69, 6.53, 19.53], [-6.16, 9.8, 19.52], [-6.15, 8.71, 21.06], [-7.68, 7.61, 21.07], [-7.66, 6.49, 22.61], [-6.12, 9.76, 22.6], [-6.03, 8.56, 24.06], [-7.56, 7.5, 24.16], [-1.54, 6.3, 7.49], [-3.08, 5.48, 7.25], [-3.08, 4.35, 8.72], [-4.62, 3.29, 8.76], [-1.54, 6.52, 10.33], [-3.08, 5.43, 10.3], [-3.08, 4.35, 11.84], [-4.62, 3.27, 11.85], [-1.54, 6.53, 13.38], [-3.08, 5.44, 13.38], [-3.08, 4.35, 14.92], [-1.54, 7.61, 14.92], [-1.54, 6.53, 16.46], [-3.08, 5.44, 16.46], [-3.08, 4.35, 17.99], [-1.54, 7.61, 17.99], [-1.53, 6.51, 19.52], [-3.08, 5.44, 19.5], [-3.05, 4.35, 21.02], [-4.6, 3.28, 21.02], [-1.52, 6.58, 22.58], [-3.07, 5.51, 22.5], [-3.14, 4.4, 23.94], [-4.57, 3.28, 24.1], [-10.77, 10.65, 7.49], [-0.0, 1.13, 7.25], [-0.0, 0.0, 8.72], [1.54, 3.29, 8.76], [-10.77, 10.87, 10.33], [-0.0, 1.08, 10.3], [-0.0, 0.0, 11.84], [1.54, 3.27, 11.85], [-10.77, 10.88, 13.38], [0.0, 1.09, 13.38], [-12.3, 8.7, 14.92], [1.54, 3.26, 14.92], [-10.77, 10.88, 16.46], [0.0, 1.09, 16.46], [-9.23, 13.05, 17.99], [1.54, 3.26, 17.99], [-10.76, 10.86, 19.55], [0.01, 1.07, 19.55], [-9.23, 13.03, 21.1], [1.55, 3.21, 21.11], [-10.8, 10.82, 22.71], [-0.05, 1.07, 22.66], [2.98, 4.22, 24.11], [1.41, 3.27, 24.17], [-1.54, 1.95, 7.49], [-0.0, 5.48, 7.25], [-0.0, 4.35, 8.72], [-1.54, 3.29, 8.76], [-1.54, 2.17, 10.33], [-0.0, 5.43, 10.3], [-0.0, 4.35, 11.84], [-1.54, 3.27, 11.85], [-1.54, 2.18, 13.38], [0.0, 5.44, 13.38], [0.0, 4.35, 14.92], [-1.54, 3.26, 14.92], [-1.54, 2.18, 16.46], [0.0, 5.44, 16.46], [0.0, 4.35, 17.99], [-1.54, 3.26, 17.99], [-1.53, 2.15, 19.52], [0.0, 5.42, 19.53], [0.01, 4.32, 21.06], [-1.53, 3.25, 21.04], [-1.56, 2.18, 22.61], [-0.03, 5.46, 22.55], [-0.09, 4.33, 24.01], [-1.68, 3.37, 24.05], [-8.15, 11.17, 43.15], [-1.19, 2.99, 43.15], [-9.8, 10.51, 42.4], [-1.26, 1.21, 42.39], [0.66, 1.27, 42.49], [1.91, 3.64, 42.5], [-1.64, 1.58, 40.58], [-9.31, 10.27, 40.58], [0.75, 2.23, 39.22], [2.8, 4.04, 39.21], [-0.9, 1.52, 38.83], [-9.61, 10.94, 38.83], [0.43, 4.94, 38.05], [-9.91, 8.99, 38.05], [-0.25, 0.92, 36.91], [-10.41, 11.36, 36.91], [1.09, 4.35, 36.13], [-10.7, 9.43, 36.12], [-0.56, 3.63, 35.74], [-7.74, 11.97, 35.75], [-11.03, 10.11, 34.37], [1.85, 4.24, 34.38], [-8.62, 10.72, 33.01], [-1.45, 2.38, 33.0], [-10.28, 10.0, 32.62], [1.52, 4.92, 32.63], [-12.02, 9.09, 31.84], [1.23, 2.99, 31.84], [-9.65, 9.4, 30.75], [0.74, 5.37, 30.67], [-11.38, 8.46, 30.01], [0.48, 3.4, 29.93], [-9.89, 12.01, 29.62], [0.27, 1.62, 29.54], [0.61, 4.24, 28.18], [-10.64, 8.4, 28.31], [-0.29, 0.43, 25.73], [-10.87, 10.49, 26.99], [0.98, 3.45, 26.48], [-10.78, 8.63, 26.45], [-0.8, 3.0, 26.33], [-8.65, 11.32, 26.44], [0.05, 5.37, 43.15], [-5.3, 5.89, 43.15], [-1.59, 4.71, 42.4], [-5.36, 4.11, 42.39], [-3.44, 4.17, 42.49], [-2.19, 6.54, 42.5], [-5.75, 4.48, 40.58], [-1.11, 4.47, 40.58], [-3.35, 5.13, 39.22], [-1.3, 6.94, 39.21], [-5.0, 4.42, 38.83], [-1.41, 5.14, 38.83], [-3.67, 7.84, 38.05], [-1.71, 3.19, 38.05], [-4.35, 3.82, 36.91], [-2.21, 5.56, 36.91], [-3.01, 7.25, 36.13], [-2.5, 3.63, 36.12], [-4.66, 6.53, 35.74], [0.46, 6.17, 35.75], [-2.83, 4.31, 34.37], [-2.25, 7.14, 34.38], [-0.42, 4.92, 33.01], [-5.55, 5.28, 33.0], [-2.07, 4.2, 32.62], [-2.59, 7.82, 32.63], [-3.81, 3.29, 31.84], [-2.87, 5.89, 31.84], [-1.41, 3.61, 30.63], [-3.41, 8.24, 30.61], [-3.1, 2.68, 29.82], [-3.65, 6.32, 29.83], [-1.74, 6.36, 29.48], [-3.77, 4.52, 29.52], [-3.96, 6.8, 27.83], [-2.49, 2.65, 28.02], [-1.51, 7.31, 26.74], [-3.04, 5.15, 25.54], [-3.21, 6.98, 26.14], [-2.72, 2.76, 26.05], [-6.24, 4.9, 25.59], [0.12, 5.33, 25.47], [-4.05, 8.27, 43.15], [-9.4, 8.79, 43.15], [-5.7, 7.61, 42.4], [-9.46, 7.01, 42.39], [-7.54, 7.07, 42.49], [-6.29, 9.44, 42.5], [-9.85, 7.38, 40.58], [-5.21, 7.37, 40.58], [-7.45, 8.03, 39.22], [-5.4, 9.84, 39.21], [-9.11, 7.32, 38.83], [-5.51, 8.04, 38.83], [-7.78, 10.74, 38.05], [-5.81, 6.09, 38.05], [-8.45, 6.72, 36.91], [-6.31, 8.46, 36.91], [-7.11, 10.15, 36.13], [-6.6, 6.53, 36.12], [-8.76, 9.43, 35.74], [-3.64, 9.07, 35.75], [-6.93, 7.21, 34.37], [-6.36, 10.04, 34.38], [-4.52, 7.82, 33.01], [-9.65, 8.18, 33.0], [-6.17, 7.1, 32.62], [-6.69, 10.72, 32.63], [-7.92, 6.19, 31.84], [-6.98, 8.79, 31.84], [-5.52, 6.5, 30.59], [-7.45, 11.14, 30.73], [-7.27, 5.56, 29.82], [-7.79, 9.14, 30.07], [-5.89, 9.23, 29.52], [-7.91, 7.38, 29.59], [-8.28, 9.79, 28.38], [-6.85, 5.53, 27.96], [-9.18, 6.84, 27.1], [-6.83, 7.99, 26.86], [-7.46, 9.88, 26.74], [-7.48, 6.37, 26.29], [-9.04, 9.13, 25.59], [-5.95, 9.66, 25.3]], "relaxed_positions_A": [[-7.69, 10.65, 7.49], [-9.23, 9.83, 7.25], [-9.23, 8.7, 8.72], [-10.77, 7.64, 8.76], [-7.69, 10.87, 10.33], [-9.23, 9.79, 10.3], [-9.23, 8.7, 11.84], [-10.77, 7.62, 11.85], [-7.69, 10.88, 13.38], [-9.23, 9.79, 13.38], [-9.23, 8.7, 14.92], [-10.77, 7.61, 14.92], [-7.69, 10.88, 16.46], [-9.23, 9.79, 16.46], [-9.23, 8.7, 17.99], [-10.77, 7.61, 17.99], [-7.7, 10.88, 19.55], [-9.24, 9.78, 19.54], [-9.24, 8.69, 21.08], [-7.7, 11.94, 21.12], [-7.68, 10.83, 22.69], [-9.23, 9.75, 22.64], [-9.17, 8.51, 24.03], [-10.78, 7.6, 24.22], [-4.62, 6.3, 7.49], [-6.15, 5.48, 7.25], [-6.15, 4.35, 8.72], [-4.62, 7.64, 8.76], [-4.62, 6.52, 10.33], [-6.15, 5.43, 10.3], [-6.15, 4.35, 11.84], [-4.62, 7.62, 11.85], [-4.61, 6.53, 13.38], [-6.15, 5.44, 13.38], [-6.15, 4.35, 14.92], [-4.61, 7.61, 14.92], [-4.61, 6.53, 16.46], [-6.15, 5.44, 16.46], [-6.15, 4.35, 17.99], [-4.61, 7.61, 17.99], [-4.61, 6.53, 19.53], [-6.15, 5.45, 19.52], [-6.14, 4.36, 21.04], [-4.61, 7.63, 21.05], [-4.59, 6.55, 22.59], [-6.13, 5.47, 22.55], [-3.06, 8.7, 24.0], [-4.48, 7.55, 24.15], [-7.69, 6.3, 7.49], [-6.15, 9.83, 7.25], [-6.15, 8.7, 8.72], [-7.69, 7.64, 8.76], [-7.69, 6.52, 10.33], [-6.15, 9.79, 10.3], [-6.15, 8.7, 11.84], [-7.69, 7.62, 11.85], [-7.69, 6.53, 13.38], [-6.15, 9.79, 13.38], [-6.15, 8.7, 14.92], [-7.69, 7.61, 14.92], [-7.69, 6.53, 16.46], [-6.15, 9.79, 16.46], [-6.15, 8.7, 17.99], [-7.69, 7.61, 17.99], [-7.69, 6.53, 19.53], [-6.16, 9.79, 19.53], [-6.15, 8.7, 21.06], [-7.69, 7.61, 21.07], [-7.67, 6.51, 22.61], [-6.12, 9.75, 22.62], [-6.02, 8.55, 24.08], [-7.59, 7.53, 24.18], [-1.54, 6.3, 7.49], [-3.08, 5.48, 7.25], [-3.08, 4.35, 8.72], [-4.62, 3.29, 8.76], [-1.54, 6.52, 10.33], [-3.08, 5.43, 10.3], [-3.08, 4.35, 11.84], [-4.62, 3.27, 11.85], [-1.54, 6.53, 13.38], [-3.08, 5.44, 13.38], [-3.08, 4.35, 14.92], [-1.54, 7.61, 14.92], [-1.54, 6.53, 16.46], [-3.08, 5.44, 16.46], [-3.08, 4.35, 17.99], [-1.54, 7.61, 17.99], [-1.53, 6.52, 19.53], [-3.07, 5.44, 19.52], [-3.07, 4.35, 21.04], [-4.61, 3.27, 21.05], [-1.54, 6.57, 22.61], [-3.08, 5.5, 22.54], [-3.15, 4.41, 24.0], [-4.63, 3.32, 24.13], [-10.77, 10.65, 7.49], [-0.0, 1.13, 7.25], [-0.0, 0.0, 8.72], [1.54, 3.29, 8.76], [-10.77, 10.87, 10.33], [-0.0, 1.08, 10.3], [-0.0, 0.0, 11.84], [1.54, 3.27, 11.85], [-10.77, 10.88, 13.38], [0.0, 1.09, 13.38], [-12.3, 8.7, 14.92], [1.54, 3.26, 14.92], [-10.77, 10.88, 16.46], [0.0, 1.09, 16.46], [-9.23, 13.05, 17.99], [1.54, 3.26, 17.99], [-10.77, 10.87, 19.55], [-0.0, 1.07, 19.55], [-9.25, 13.02, 21.1], [1.52, 3.22, 21.12], [-10.82, 10.82, 22.7], [-0.06, 1.06, 22.65], [2.98, 4.21, 24.08], [1.42, 3.23, 24.18], [-1.54, 1.95, 7.49], [-0.0, 5.48, 7.25], [-0.0, 4.35, 8.72], [-1.54, 3.29, 8.76], [-1.54, 2.17, 10.33], [-0.0, 5.43, 10.3], [-0.0, 4.35, 11.84], [-1.54, 3.27, 11.85], [-1.54, 2.18, 13.38], [0.0, 5.44, 13.38], [0.0, 4.35, 14.92], [-1.54, 3.26, 14.92], [-1.54, 2.18, 16.46], [0.0, 5.44, 16.46], [0.0, 4.35, 17.99], [-1.54, 3.26, 17.99], [-1.54, 2.17, 19.53], [0.0, 5.43, 19.54], [-0.0, 4.34, 21.08], [-1.54, 3.25, 21.07], [-1.58, 2.19, 22.64], [-0.03, 5.46, 22.6], [-0.07, 4.33, 24.07], [-1.67, 3.37, 24.09], [-8.04, 11.33, 43.15], [-1.09, 3.15, 43.15], [-9.69, 10.67, 42.4], [-1.15, 1.37, 42.39], [0.77, 1.42, 42.5], [2.02, 3.8, 42.5], [-1.54, 1.74, 40.58], [-9.2, 10.43, 40.58], [0.86, 2.39, 39.22], [2.91, 4.19, 39.21], [-0.79, 1.68, 38.83], [-9.51, 11.1, 38.83], [0.54, 5.1, 38.05], [-9.8, 9.15, 38.05], [-0.14, 1.07, 36.91], [-10.31, 11.52, 36.91], [1.2, 4.5, 36.13], [-10.59, 9.59, 36.12], [-0.45, 3.79, 35.74], [-7.64, 12.13, 35.75], [-10.92, 10.27, 34.37], [1.96, 4.4, 34.38], [-8.52, 10.87, 33.01], [-1.34, 2.53, 33.0], [-10.17, 10.16, 32.62], [1.62, 5.08, 32.63], [-11.91, 9.25, 31.84], [1.34, 3.15, 31.84], [-9.51, 9.58, 30.75], [0.86, 5.52, 30.69], [-11.25, 8.62, 30.02], [0.59, 3.57, 29.9], [-9.75, 12.15, 29.64], [0.4, 1.77, 29.58], [0.74, 4.32, 28.14], [-10.42, 8.5, 28.36], [-0.24, 0.56, 25.61], [-11.03, 10.46, 27.11], [1.26, 3.47, 26.48], [-10.82, 8.69, 26.52], [-0.62, 3.1, 26.33], [-8.98, 11.58, 26.72], [0.16, 5.53, 43.15], [-5.19, 6.05, 43.15], [-1.49, 4.87, 42.4], [-5.25, 4.27, 42.39], [-3.33, 4.32, 42.5], [-2.08, 6.7, 42.5], [-5.64, 4.64, 40.58], [-1.0, 4.63, 40.58], [-3.24, 5.29, 39.22], [-1.19, 7.09, 39.21], [-4.9, 4.58, 38.83], [-1.3, 5.3, 38.83], [-3.57, 8.0, 38.05], [-1.6, 3.35, 38.05], [-4.24, 3.97, 36.91], [-2.1, 5.72, 36.91], [-2.9, 7.4, 36.13], [-2.39, 3.79, 36.12], [-4.55, 6.69, 35.74], [0.57, 6.33, 35.75], [-2.72, 4.47, 34.37], [-2.15, 7.3, 34.38], [-0.31, 5.07, 33.01], [-5.44, 5.43, 33.0], [-1.96, 4.36, 32.62], [-2.48, 7.98, 32.63], [-3.71, 3.45, 31.84], [-2.77, 6.05, 31.84], [-1.29, 3.79, 30.65], [-3.27, 8.41, 30.61], [-2.97, 2.85, 29.84], [-3.53, 6.5, 29.79], [-1.61, 6.52, 29.51], [-3.64, 4.69, 29.51], [-3.82, 6.99, 27.85], [-2.29, 2.77, 28.11], [-1.32, 7.28, 26.79], [-2.99, 5.19, 25.57], [-3.0, 7.04, 26.13], [-2.49, 2.77, 26.09], [-6.27, 5.01, 25.56], [0.26, 5.33, 25.48], [-3.94, 8.43, 43.15], [-9.29, 8.95, 43.15], [-5.59, 7.77, 42.4], [-9.36, 7.17, 42.39], [-7.44, 7.22, 42.5], [-6.18, 9.6, 42.5], [-9.74, 7.54, 40.58], [-5.1, 7.53, 40.58], [-7.35, 8.19, 39.22], [-5.29, 9.99, 39.21], [-9.0, 7.48, 38.83], [-5.4, 8.2, 38.83], [-7.67, 10.9, 38.05], [-5.7, 6.25, 38.05], [-8.34, 6.87, 36.91], [-6.2, 8.62, 36.91], [-7.0, 10.3, 36.13], [-6.49, 6.69, 36.12], [-8.65, 9.59, 35.74], [-3.53, 9.23, 35.75], [-6.82, 7.37, 34.37], [-6.25, 10.2, 34.38], [-4.41, 7.97, 33.01], [-9.54, 8.33, 33.0], [-6.07, 7.26, 32.62], [-6.58, 10.88, 32.63], [-7.81, 6.35, 31.84], [-6.87, 8.95, 31.84], [-5.4, 6.66, 30.6], [-7.33, 11.29, 30.75], [-7.15, 5.74, 29.84], [-7.67, 9.33, 30.02], [-5.75, 9.35, 29.58], [-7.84, 7.56, 29.59], [-8.02, 10.02, 28.3], [-6.83, 5.72, 27.95], [-9.36, 7.08, 26.76], [-7.07, 8.15, 26.84], [-7.6, 10.01, 26.5], [-7.54, 6.44, 26.26], [-9.2, 9.4, 25.49], [-5.91, 9.62, 25.37]], "largest_force_eV_per_A": 0.065}, "notes_on_the_results": {"warnings": ["Alone, the slab of SiC has states deep in its gap, as a face that isn't fully reconstructed does. Its bare levels, the dipole and the work may therefore be far from a real surface's, and so may the line-up where the crystals hardly bond.", "The joined cell has rearranged, moving an atom of O in Ta₂O₅ by 2.2 Å, and another search could end elsewhere.", "The crystals have begun to react or mix, and the values include that. These atoms have lost at least half of their shortest bonds to their own crystal, and are bonded to the other: 1 O of Ta₂O₅ (from Ta to Si)."]}, "run_times": ["structure search with the learned potential PET-MAD and D3 (270 atoms): 871 s on 16 vCPUs (AMD EPYC).", "r²SCAN+rVV10 potentials and edges of a bulk crystal in our DFT code, 2 runs (2 to 14 atoms): 6 to 9 s each on 16 vCPUs (Intel Xeon).", "HSE06 band edges of a bulk crystal in our DFT code, 2 runs (2 to 14 atoms): 8 to 10 s each on 16 vCPUs (AMD EPYC, Intel Xeon).", "r²SCAN+rVV10 relaxation of a slab in our DFT code, 3 runs (126 to 270 atoms): 166 to 1,920 s each on 16 vCPUs (Intel Xeon).", "r²SCAN+rVV10 single point of a slab in our DFT code, 3 runs (126 to 270 atoms): 91 to 286 s each on 16 vCPUs (Intel Xeon)."]}